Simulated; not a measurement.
{"material": "P3₁21 Te(10-10) on P6₃mc AlN(10-10)", "family": "junctions of semiconductors and insulators", "design": {"substrate": "AlN", "film": "Te", "fit": 1}, "method": "One abrupt interface between two stoichiometric slabs in vacuum, at 0 K, with the film strained to the substrate. Indices are on the axes of each space group's standard setting. Each crystal was relaxed beforehand in r²SCAN+rVV10 in VASP. The learned potential PET-MAD ranked its faces and endings, and with D3 chose the arrangement, and but for magnetic metals and some other magnets set the film's thinning and inner displacements and each slab's far face, which DFT holds as they are. r²SCAN+rVV10 in our DFT code (PAW, 480 eV, dipole correction) relaxed up to 6 Å on each side of the interface, and the same atoms of each slab alone, for up to three pairs of endings. The values are those of the pair with the highest work of separation less the cost of its two cuts, which is the potential's less what the bare slabs gain in DFT. Band edges are those of the unstrained bulk crystals in HSE06, plus any spin–orbit shift from r²SCAN in VASP, lined up by the atoms' potentials in each slab's middle, and followed to the interface along any field there.", "check_against_measurements": {"summary": "The valence offsets were compared with published measurements on 103 pairs, whatever face was measured, and the conduction offsets on 40, many of them derived from measured gaps. They were 0.91 and 0.93 eV off (root mean square). Half of the valence offsets were within 0.38 eV, but 19 missed by over 1 eV, and the worst by 3.9 eV. Sorted afterwards, those with a face that is said to be made neutral by a partly filled plane, or with a warning of a field, did no better than predicting no change, and those with a gap of over 6 eV were about 1.2 eV off. The work and the dipole are unchecked. About a fifth of the library was added after this comparison: most of its magnets, ordered alloys and semimetals, every crystal of over 24 atoms, and those with Pr, Nd or a noble gas.", "properties": {"valence offset": {"bar": "missed, with a mean error in a change of 0.92 eV, against a bar of 0.35 and 1.76 for predicting no change", "least_change_taken_as_resolved": "0.95 eV"}, "conduction offset": {"bar": "missed, with a mean error in a change of 0.70 eV, against a bar of 0.35 and 1.42 for predicting no change", "least_change_taken_as_resolved": "0.95 eV"}}}, "warnings": ["Nothing tests how far the two crystals would react in time, or whether this interface could be grown. Other faces, endings or oxygen contents can give very different values."], "caution": "Some of these results are doubtful; see the notes after them.", "substrate": {"formula": "AlN", "space_group": "P6_3mc", "lattice_lengths_A": [3.102, 3.102, 4.972], "face": "(10-10)", "cells_in_the_ending": 1, "outer_planes_before_relaxing": "AlN, AlN at 0.9 Å, AlN at 2.7 Å", "on_the_relaxed_bare_face": "each element's outermost atom lies at a depth of 0.0 Å for N and 0.2 Å for Al", "hse06_gap_eV": 5.64, "r2scan_rvv10_gap_without_spin_orbit_coupling_eV": 4.88, "spin_orbit_coupling_included": false, "bare_ionisation_energy_eV": 6.85, "bare_electron_affinity_eV": 1.21}, "film": {"formula": "Te", "space_group": "P3_121", "lattice_lengths_A": [4.467, 4.467, 5.95], "face": "(10-10)", "cells_in_the_ending": 1, "outer_planes_before_relaxing": "Te, Te at 1.0 Å, Te at 2.1 Å", "note": "The lattice lengths are the unstrained crystal's, and the bare levels the strained film's.", "hse06_gap_eV": 0.41, "r2scan_rvv10_gap_without_spin_orbit_coupling_eV": 0.34, "spin_orbit_coupling_included": true, "bare_ionisation_energy_eV": 4.65, "bare_electron_affinity_eV": 4.24}, "fit": "4 cells of Te(10-10) on 7 of AlN(10-10), with [0001] along [1-21-3], in 107.9 Å² and 268 atoms; the film is strained by +3.2% and −1.6% in the plane and +0.3% along its normal", "values": {"valence_offset_eV": 2.27, "conduction_offset_eV": -2.96, "work_of_separation_J_per_m2": 0.76, "shortest_distance_across_A": 2.1, "interface_dipole_eV": 0.06, "alignment": "straddling (type I), with the lower conduction edge in Te and the higher valence edge in Te"}, "standard_errors": {}, "definitions": {"valence_offset_eV": "The film's valence edge less the substrate's.", "conduction_offset_eV": "The film's conduction edge less the substrate's.", "work_of_separation_J_per_m2": "The energy to part the interface into two relaxed slabs, with the film still strained.", "shortest_distance_across_A": "The shortest distance between an atom of the substrate and one of the film.", "interface_dipole_eV": "How far joining raises the film's levels against the substrate's, from where a common vacuum level puts them."}, "search": ["the learned potential PET-MAD, with D3's dispersion, relaxed 32 placings, and has a work of separation of 0.79 J/m² for this one", "AlN ends, before relaxing and in one cell of its face, in AlN, AlN at 0.9 Å, AlN at 2.7 Å", "Te ends, before relaxing and in one cell of its face, in Te, Te at 1.0 Å, Te at 2.1 Å", "Te is chiral, and the search may have laid it in either hand"], "other_endings": [], "bonding": "shortest distance across 2.10 Å (Te–N, the film's atom first); contacts within 1.17 times their covalent radii and 0.7 Å of both atoms' shortest: Te–N 1.9 per nm² at 2.10–2.11 Å, Te–Al 4.6 per nm² at 2.73–2.87 Å", "structure": {"cell_A": [[3.102, 4.972, 0.0], [-15.508, 9.944, 0.0], [0.0, 0.0, 56.0]], "symbols": "Al N Al N Al N Al N Al N Al N Al N Al N Al N Al N Al N Al N Al N Al N Al N Al N Al N Al N Al N Al N Al N Al N Al N Al N Al N Al N Al N Al N Al N Al N Al N Al N Al N Al N Al N Al N Al N Al N Al N Al N Al N Al N Al N Al N Al N Al N Al N Al N Al N Al N Al N Al N Al N Al N Al N Al N Al N Al N Al N Al N Al N Al N Al N Al N Al N Al N Al N Al N Al N Al N Al N Al N Al N Al N Al N Al N Al N Al N Al N Al N Al N Al N Al N Al N Al N Al N Al N Al N Al N Al N Al N Al N Al N Al N Al N Al N Al N Al N Te Te Te Te Te Te Te Te Te Te Te Te Te Te Te Te Te Te Te Te Te Te Te Te Te Te Te Te Te Te Te Te Te Te Te Te Te Te Te Te Te Te Te Te Te Te Te Te Te Te Te Te Te Te Te Te Te Te Te Te Te Te Te Te Te Te Te Te Te Te Te Te", "substrate_atoms": 196, "positions_from_the_learned_potential_A": [[-12.41, 9.81, 7.79], [-12.41, 8.06, 7.6], [-10.86, 12.45, 8.36], [-10.86, 10.55, 8.43], [-13.96, 9.92, 10.27], [-10.86, 13.01, 10.24], [-12.41, 12.43, 11.12], [-12.41, 10.53, 11.12], [-12.41, 9.94, 12.92], [-12.41, 8.04, 12.92], [-10.86, 12.42, 13.81], [-10.86, 10.52, 13.81], [-13.96, 9.94, 15.6], [-10.86, 13.01, 15.6], [-12.41, 12.42, 16.5], [-12.41, 10.52, 16.5], [-12.41, 9.94, 18.29], [-12.41, 8.04, 18.29], [-10.86, 12.42, 19.18], [-10.86, 10.52, 19.18], [-13.95, 9.94, 20.98], [-10.85, 13.01, 20.97], [-12.41, 12.42, 21.83], [-12.4, 10.53, 21.86], [-12.41, 9.98, 23.74], [-12.4, 8.06, 23.64], [-10.86, 12.35, 24.34], [-10.84, 10.57, 24.5], [-9.31, 9.81, 7.79], [-9.31, 8.06, 7.6], [-10.86, 7.48, 8.36], [-7.76, 10.55, 8.43], [-10.86, 9.92, 10.27], [-10.86, 8.04, 10.24], [-9.31, 12.43, 11.12], [-9.31, 10.53, 11.12], [-9.3, 9.94, 12.92], [-9.3, 8.04, 12.92], [-10.86, 7.45, 13.81], [-7.75, 10.52, 13.81], [-10.86, 9.94, 15.6], [-10.86, 8.04, 15.6], [-9.3, 12.42, 16.5], [-9.3, 10.52, 16.5], [-9.3, 9.94, 18.29], [-9.3, 8.04, 18.29], [-10.86, 7.45, 19.18], [-7.75, 10.52, 19.18], [-10.86, 9.95, 20.97], [-10.85, 8.05, 20.97], [-9.29, 12.43, 21.84], [-9.29, 10.53, 21.86], [-9.36, 9.95, 23.66], [-9.34, 8.04, 23.69], [-10.9, 7.48, 24.57], [-7.73, 10.55, 24.5], [-6.21, 4.84, 7.79], [-3.1, 8.06, 7.6], [-4.65, 7.48, 8.36], [-4.65, 5.58, 8.43], [-4.65, 9.92, 10.27], [-4.65, 8.04, 10.24], [-6.2, 7.46, 11.12], [-6.2, 5.56, 11.12], [-6.2, 4.96, 12.92], [-3.1, 8.04, 12.92], [-4.65, 7.45, 13.81], [-4.65, 5.55, 13.81], [-4.65, 9.94, 15.6], [-4.65, 8.04, 15.6], [-6.2, 7.45, 16.5], [-6.2, 5.55, 16.5], [-6.2, 4.96, 18.29], [-3.1, 8.04, 18.29], [-4.65, 7.45, 19.18], [-4.65, 5.55, 19.18], [-4.65, 9.93, 20.97], [-4.66, 8.03, 20.98], [-6.21, 7.42, 21.84], [-6.22, 5.53, 21.88], [-6.18, 4.97, 23.72], [-3.1, 8.03, 23.69], [-4.67, 7.36, 24.45], [-4.66, 5.57, 24.51], [-6.21, 9.81, 7.79], [-6.2, 8.06, 7.6], [-7.75, 7.48, 8.36], [-7.76, 5.58, 8.43], [-7.76, 9.92, 10.27], [-7.76, 8.04, 10.24], [-9.31, 7.46, 11.12], [-6.2, 10.53, 11.12], [-6.2, 9.94, 12.92], [-6.2, 8.04, 12.92], [-7.75, 7.45, 13.81], [-7.75, 5.55, 13.81], [-7.75, 9.94, 15.6], [-7.75, 8.04, 15.6], [-9.3, 7.45, 16.5], [-6.2, 10.52, 16.5], [-6.2, 9.94, 18.29], [-6.2, 8.04, 18.29], [-7.75, 7.45, 19.18], [-7.75, 5.55, 19.18], [-7.75, 9.93, 20.96], [-7.76, 8.04, 20.98], [-9.32, 7.45, 21.86], [-6.2, 10.53, 21.86], [-6.17, 9.93, 23.62], [-6.22, 8.04, 23.64], [-7.78, 7.4, 24.48], [-7.77, 5.55, 24.56], [-3.1, 4.84, 7.79], [-3.1, 3.09, 7.6], [-1.55, 7.48, 8.36], [-1.55, 5.58, 8.43], [-4.65, 4.95, 10.27], [-4.65, 3.06, 10.24], [-3.1, 7.46, 11.12], [-3.1, 5.56, 11.12], [-3.1, 4.96, 12.92], [-3.1, 3.07, 12.92], [-1.55, 7.45, 13.81], [-1.55, 5.55, 13.81], [-4.65, 4.96, 15.6], [-4.65, 3.07, 15.6], [-3.1, 7.45, 16.5], [-3.1, 5.55, 16.5], [-3.1, 4.96, 18.29], [-3.1, 3.07, 18.29], [-1.55, 7.45, 19.18], [-1.55, 5.55, 19.18], [-4.65, 4.97, 20.98], [-4.65, 3.07, 20.98], [-3.1, 7.45, 21.87], [-3.09, 5.55, 21.88], [-3.15, 4.98, 23.69], [-3.11, 3.08, 23.7], [-1.55, 7.48, 24.57], [-1.52, 5.57, 24.55], [-12.41, 14.78, 7.79], [-12.41, 13.03, 7.6], [1.55, 2.5, 8.36], [-13.96, 10.55, 8.43], [1.55, 4.95, 10.27], [1.55, 3.06, 10.24], [-0.0, 2.49, 11.12], [-0.0, 0.59, 11.12], [-12.41, 14.91, 12.92], [-12.41, 13.01, 12.92], [-13.96, 12.42, 13.81], [-13.96, 10.52, 13.81], [1.55, 4.96, 15.6], [1.55, 3.07, 15.6], [0.0, 2.48, 16.5], [0.0, 0.58, 16.5], [-12.41, 14.91, 18.29], [-12.41, 13.01, 18.29], [-13.96, 12.42, 19.18], [-13.96, 10.52, 19.18], [1.56, 4.98, 20.97], [1.55, 3.08, 20.97], [0.0, 2.46, 21.85], [-0.0, 0.59, 21.85], [0.02, 0.04, 23.71], [-12.4, 13.06, 23.63], [-13.93, 12.37, 24.43], [-13.95, 10.58, 24.49], [-0.0, 4.84, 7.79], [-0.0, 3.09, 7.6], [-1.55, 2.5, 8.36], [1.55, 5.58, 8.43], [-1.55, 4.95, 10.27], [-1.55, 3.06, 10.24], [-3.1, 2.49, 11.12], [-0.0, 5.56, 11.12], [-0.0, 4.96, 12.92], [-0.0, 3.07, 12.92], [-1.55, 2.48, 13.81], [1.55, 5.55, 13.81], [-1.55, 4.96, 15.6], [-1.55, 3.07, 15.6], [-3.1, 2.48, 16.5], [0.0, 5.55, 16.5], [-0.0, 4.96, 18.29], [-0.0, 3.07, 18.29], [-1.55, 2.48, 19.18], [1.55, 5.55, 19.18], [-1.55, 4.97, 20.97], [-1.55, 3.07, 20.98], [-3.11, 2.49, 21.86], [-0.01, 5.57, 21.84], [0.08, 5.0, 23.62], [0.02, 3.11, 23.66], [-1.53, 2.42, 24.45], [1.55, 5.6, 24.47], [-4.2, 5.63, 48.4], [-6.69, 4.86, 47.49], [-3.13, 7.26, 46.36], [-6.17, 6.85, 44.51], [-4.85, 3.68, 43.48], [-5.15, 8.53, 42.46], [-4.25, 5.63, 40.65], [-6.78, 4.93, 39.6], [-3.22, 7.28, 38.58], [-6.19, 6.87, 36.77], [-4.85, 3.68, 35.72], [-5.15, 8.53, 34.7], [-4.25, 5.63, 32.89], [-6.78, 4.93, 31.84], [-3.14, 7.32, 30.89], [-5.91, 7.29, 28.91], [-1.89, 8.0, 27.22], [-4.87, 9.07, 26.64], [-0.32, 3.15, 48.4], [-2.81, 2.37, 47.49], [0.74, 4.77, 46.36], [-2.29, 4.37, 44.51], [-0.97, 1.2, 43.48], [-1.28, 6.04, 42.46], [-0.38, 3.15, 40.65], [-2.91, 2.44, 39.6], [0.66, 4.8, 38.58], [-2.31, 4.39, 36.77], [-0.97, 1.2, 35.72], [-1.28, 6.04, 34.7], [-0.38, 3.15, 32.89], [-2.91, 2.44, 31.84], [0.55, 4.83, 30.82], [-3.33, 5.2, 27.84], [-0.85, 0.8, 27.79], [-1.16, 4.5, 26.34], [-11.95, 10.61, 48.4], [-14.44, 9.83, 47.49], [-10.89, 12.23, 46.36], [-13.92, 11.82, 44.51], [-12.6, 8.66, 43.48], [-12.91, 13.5, 42.46], [-12.01, 10.6, 40.65], [-14.54, 9.9, 39.6], [-10.97, 12.26, 38.58], [-13.94, 11.85, 36.77], [-12.6, 8.66, 35.72], [-12.91, 13.5, 34.7], [-12.01, 10.6, 32.89], [-14.54, 9.9, 31.84], [-11.02, 12.26, 30.81], [-13.96, 11.43, 28.99], [-11.98, 7.85, 27.07], [-12.87, 13.09, 26.95], [-8.08, 8.12, 48.4], [-10.56, 7.34, 47.49], [-7.01, 9.74, 46.36], [-10.05, 9.34, 44.51], [-8.72, 6.17, 43.48], [-9.03, 11.01, 42.46], [-8.13, 8.12, 40.65], [-10.66, 7.41, 39.6], [-7.09, 9.77, 38.58], [-10.07, 9.36, 36.77], [-8.72, 6.17, 35.72], [-9.03, 11.01, 34.7], [-8.13, 8.12, 32.89], [-10.66, 7.41, 31.84], [-7.11, 9.85, 30.81], [-10.29, 9.29, 28.62], [-8.65, 6.98, 28.35], [-7.74, 9.44, 26.3]], "relaxed_positions_A": [[-12.41, 9.81, 7.79], [-12.41, 8.06, 7.6], [-10.86, 12.45, 8.36], [-10.86, 10.55, 8.43], [-13.96, 9.92, 10.27], [-10.86, 13.01, 10.24], [-12.41, 12.43, 11.12], [-12.41, 10.53, 11.12], [-12.41, 9.94, 12.92], [-12.41, 8.04, 12.92], [-10.86, 12.42, 13.81], [-10.86, 10.52, 13.81], [-13.96, 9.94, 15.6], [-10.86, 13.01, 15.6], [-12.41, 12.42, 16.5], [-12.41, 10.52, 16.5], [-12.41, 9.94, 18.29], [-12.41, 8.04, 18.29], [-10.86, 12.42, 19.18], [-10.86, 10.52, 19.18], [-13.95, 9.94, 20.99], [-10.85, 13.01, 20.97], [-12.41, 12.42, 21.85], [-12.4, 10.53, 21.87], [-12.41, 9.98, 23.74], [-12.39, 8.07, 23.65], [-10.86, 12.36, 24.35], [-10.84, 10.58, 24.5], [-9.31, 9.81, 7.79], [-9.31, 8.06, 7.6], [-10.86, 7.48, 8.36], [-7.76, 10.55, 8.43], [-10.86, 9.92, 10.27], [-10.86, 8.04, 10.24], [-9.31, 12.43, 11.12], [-9.31, 10.53, 11.12], [-9.3, 9.94, 12.92], [-9.3, 8.04, 12.92], [-10.86, 7.45, 13.81], [-7.75, 10.52, 13.81], [-10.86, 9.94, 15.6], [-10.86, 8.04, 15.6], [-9.3, 12.42, 16.5], [-9.3, 10.52, 16.5], [-9.3, 9.94, 18.29], [-9.3, 8.04, 18.29], [-10.86, 7.45, 19.18], [-7.75, 10.52, 19.18], [-10.86, 9.95, 20.98], [-10.85, 8.05, 20.97], [-9.29, 12.43, 21.85], [-9.28, 10.53, 21.86], [-9.35, 9.95, 23.66], [-9.34, 8.04, 23.69], [-10.89, 7.5, 24.6], [-7.73, 10.56, 24.52], [-6.21, 4.84, 7.79], [-3.1, 8.06, 7.6], [-4.65, 7.48, 8.36], [-4.65, 5.58, 8.43], [-4.65, 9.92, 10.27], [-4.65, 8.04, 10.24], [-6.2, 7.46, 11.12], [-6.2, 5.56, 11.12], [-6.2, 4.96, 12.92], [-3.1, 8.04, 12.92], [-4.65, 7.45, 13.81], [-4.65, 5.55, 13.81], [-4.65, 9.94, 15.6], [-4.65, 8.04, 15.6], [-6.2, 7.45, 16.5], [-6.2, 5.55, 16.5], [-6.2, 4.96, 18.29], [-3.1, 8.04, 18.29], [-4.65, 7.45, 19.18], [-4.65, 5.55, 19.18], [-4.65, 9.93, 20.97], [-4.65, 8.03, 20.98], [-6.21, 7.42, 21.85], [-6.22, 5.53, 21.88], [-6.18, 4.97, 23.73], [-3.1, 8.03, 23.7], [-4.67, 7.36, 24.46], [-4.66, 5.57, 24.51], [-6.21, 9.81, 7.79], [-6.2, 8.06, 7.6], [-7.75, 7.48, 8.36], [-7.76, 5.58, 8.43], [-7.76, 9.92, 10.27], [-7.76, 8.04, 10.24], [-9.31, 7.46, 11.12], [-6.2, 10.53, 11.12], [-6.2, 9.94, 12.92], [-6.2, 8.04, 12.92], [-7.75, 7.45, 13.81], [-7.75, 5.55, 13.81], [-7.75, 9.94, 15.6], [-7.75, 8.04, 15.6], [-9.3, 7.45, 16.5], [-6.2, 10.52, 16.5], [-6.2, 9.94, 18.29], [-6.2, 8.04, 18.29], [-7.75, 7.45, 19.18], [-7.75, 5.55, 19.18], [-7.75, 9.93, 20.97], [-7.76, 8.04, 20.98], [-9.31, 7.45, 21.87], [-6.2, 10.53, 21.86], [-6.17, 9.93, 23.63], [-6.22, 8.04, 23.63], [-7.76, 7.41, 24.5], [-7.77, 5.56, 24.57], [-3.1, 4.84, 7.79], [-3.1, 3.09, 7.6], [-1.55, 7.48, 8.36], [-1.55, 5.58, 8.43], [-4.65, 4.95, 10.27], [-4.65, 3.06, 10.24], [-3.1, 7.46, 11.12], [-3.1, 5.56, 11.12], [-3.1, 4.96, 12.92], [-3.1, 3.07, 12.92], [-1.55, 7.45, 13.81], [-1.55, 5.55, 13.81], [-4.65, 4.96, 15.6], [-4.65, 3.07, 15.6], [-3.1, 7.45, 16.5], [-3.1, 5.55, 16.5], [-3.1, 4.96, 18.29], [-3.1, 3.07, 18.29], [-1.55, 7.45, 19.18], [-1.55, 5.55, 19.18], [-4.65, 4.97, 20.99], [-4.66, 3.07, 20.98], [-3.1, 7.45, 21.88], [-3.09, 5.55, 21.89], [-3.15, 4.98, 23.71], [-3.12, 3.08, 23.7], [-1.56, 7.48, 24.59], [-1.52, 5.56, 24.57], [-12.41, 14.78, 7.79], [-12.41, 13.03, 7.6], [1.55, 2.5, 8.36], [-13.96, 10.55, 8.43], [1.55, 4.95, 10.27], [1.55, 3.06, 10.24], [-0.0, 2.49, 11.12], [-0.0, 0.59, 11.12], [-12.41, 14.91, 12.92], [-12.41, 13.01, 12.92], [-13.96, 12.42, 13.81], [-13.96, 10.52, 13.81], [1.55, 4.96, 15.6], [1.55, 3.07, 15.6], [0.0, 2.48, 16.5], [0.0, 0.58, 16.5], [-12.41, 14.91, 18.29], [-12.41, 13.01, 18.29], [-13.96, 12.42, 19.18], [-13.96, 10.52, 19.18], [1.56, 4.97, 20.98], [1.55, 3.08, 20.97], [0.0, 2.46, 21.86], [-0.0, 0.58, 21.86], [0.01, 0.04, 23.73], [-12.4, 13.05, 23.64], [-13.93, 12.36, 24.45], [-13.96, 10.57, 24.5], [-0.0, 4.84, 7.79], [-0.0, 3.09, 7.6], [-1.55, 2.5, 8.36], [1.55, 5.58, 8.43], [-1.55, 4.95, 10.27], [-1.55, 3.06, 10.24], [-3.1, 2.49, 11.12], [-0.0, 5.56, 11.12], [0.0, 4.96, 12.92], [0.0, 3.07, 12.92], [-1.55, 2.48, 13.81], [1.55, 5.55, 13.81], [-1.55, 4.96, 15.6], [-1.55, 3.07, 15.6], [-3.1, 2.48, 16.5], [0.0, 5.55, 16.5], [0.0, 4.96, 18.29], [0.0, 3.07, 18.29], [-1.55, 2.48, 19.18], [1.55, 5.55, 19.18], [-1.55, 4.96, 20.97], [-1.55, 3.07, 20.99], [-3.11, 2.49, 21.87], [-0.01, 5.57, 21.85], [0.08, 5.0, 23.63], [0.01, 3.11, 23.67], [-1.54, 2.41, 24.45], [1.55, 5.6, 24.49], [-4.25, 5.6, 48.44], [-6.74, 4.83, 47.52], [-3.19, 7.23, 46.4], [-6.22, 6.82, 44.54], [-4.9, 3.65, 43.52], [-5.2, 8.5, 42.5], [-4.3, 5.6, 40.69], [-6.84, 4.9, 39.64], [-3.27, 7.25, 38.62], [-6.24, 6.84, 36.81], [-4.9, 3.65, 35.76], [-5.2, 8.5, 34.74], [-4.3, 5.6, 32.93], [-6.84, 4.9, 31.88], [-3.18, 7.28, 30.96], [-6.0, 7.26, 28.89], [-1.87, 7.98, 27.27], [-4.91, 9.06, 26.65], [-0.37, 3.12, 48.44], [-2.86, 2.34, 47.52], [0.69, 4.74, 46.4], [-2.34, 4.33, 44.54], [-1.02, 1.17, 43.52], [-1.33, 6.01, 42.5], [-0.43, 3.11, 40.69], [-2.96, 2.41, 39.64], [0.61, 4.77, 38.62], [-2.36, 4.36, 36.81], [-1.02, 1.17, 35.76], [-1.33, 6.01, 34.74], [-0.43, 3.11, 32.93], [-2.96, 2.41, 31.88], [0.53, 4.79, 30.86], [-3.29, 5.19, 27.87], [-0.86, 0.77, 27.86], [-1.13, 4.49, 26.35], [-12.0, 10.57, 48.44], [-14.49, 9.8, 47.52], [-10.94, 12.2, 46.4], [-13.97, 11.79, 44.54], [-12.65, 8.62, 43.52], [-12.96, 13.47, 42.5], [-12.06, 10.57, 40.69], [-14.59, 9.87, 39.64], [-11.02, 12.22, 38.62], [-14.0, 11.81, 36.81], [-12.65, 8.62, 35.76], [-12.96, 13.47, 34.74], [-12.06, 10.57, 32.93], [-14.59, 9.87, 31.88], [-11.05, 12.22, 30.85], [-14.01, 11.44, 29.09], [-11.91, 7.93, 27.13], [-12.85, 13.06, 27.01], [-8.13, 8.09, 48.44], [-10.61, 7.31, 47.52], [-7.06, 9.71, 46.4], [-10.1, 9.31, 44.54], [-8.77, 6.14, 43.52], [-9.08, 10.98, 42.5], [-8.18, 8.09, 40.69], [-10.71, 7.38, 39.64], [-7.14, 9.74, 38.62], [-10.12, 9.33, 36.81], [-8.77, 6.14, 35.76], [-9.08, 10.98, 34.74], [-8.18, 8.09, 32.93], [-10.71, 7.38, 31.88], [-7.15, 9.8, 30.86], [-10.22, 9.38, 28.69], [-8.73, 6.97, 28.38], [-7.75, 9.46, 26.31]], "largest_force_eV_per_A": 0.044}, "notes_on_the_results": {"warnings": ["The joined cell has rearranged, moving an atom of Te in Te by 2.1 Å, and another search could end elsewhere."]}, "run_times": ["structure search with the learned potential PET-MAD and D3 (268 atoms): 1,086 s on 16 vCPUs (AMD EPYC).", "r²SCAN+rVV10 potentials and edges of a bulk crystal in our DFT code, 2 runs (3 to 4 atoms): 4 s each on 16 vCPUs (AMD EPYC).", "HSE06 band edges of a bulk crystal in our DFT code, 2 runs (3 to 4 atoms): 7 to 8 s each on 16 vCPUs (AMD EPYC, Intel Xeon).", "r²SCAN+rVV10 relaxation of a slab in our DFT code, 3 runs (72 to 268 atoms): 121 to 1,567 s each on 16 vCPUs (AMD EPYC, Intel Xeon).", "r²SCAN+rVV10 single point of a slab in our DFT code, 3 runs (72 to 268 atoms): 36 to 563 s each on 16 vCPUs (AMD EPYC, Intel Xeon)."]}